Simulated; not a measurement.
{"subject": "Diffusion of N as an interstitial along the coincidence interface of Al-terminated θ-CuAl2(001) with N-terminated WC-type TaN(0001)", "series": ["Interstitials diffusing along the coincidence interface of Al-terminated θ-CuAl2(001) with N-terminated WC-type TaN(0001), in which the moving element changes", "Diffusion of N as an interstitial along interfaces of CuAl2 (θ phase), in which the liner or cap changes"], "method": "Plane-wave PAW r²SCAN, at a cutoff of 510 eV, with no spin–orbit coupling, zero-point energy, tunnelling or entropy. The periodic cell has 210 sites and one defect, 8.5 Å from its images. Its size is fixed, as are the atoms at its second interface, 13.8 Å away through the CuAl2 and 9.8 Å on the other side. The perfect crystal's cell has 96 sites, and meshes that are about as dense. A learned potential proposed the defect's forms and the hops between them, some of several atoms at once, from 4.5 Å into the CuAl2, where heights are negative, to 1.0 Å beyond the interface. The guest wasn't tried on the sites of the TaN or inside that, where it may lie lower. An optimiser of ours then relaxed on r²SCAN's forces the forms that might be lowest, and the forms and saddles of the lowest routes, aiming at 0.03 eV/Å, on 4 k-points and with a Gaussian smearing of 0.25 eV. Those runs had no spin. Hops in which atoms pass from site to site in a ring round the cell, or that take an antisite about half its width from the rest of the defect, were left out. Each relaxed hop was traced from end to end, in steps that move no atom by more than about 1 Å, so a short one may have no points but its ends and its top. No frequencies were calculated. Each energy is a single point on 24 k-points, with a search for lower electronic states, extrapolated from a smearing of 0.15 eV. There the program solves a few k-points and interpolates to the rest, and the search's trials take a coarser mesh. The other methods are such single points on r²SCAN's deciding structures, on 24 k-points, scaled to their own volume of CuAl2: PBEsol (480 eV, lengths × 1.0011) and RPBE (480 eV, lengths × 1.0199). Lengths, charges and moments are r²SCAN's. A route is a chain of hops that carries N on without end, at least partly along the named direction, and its migration barrier is its highest point over that defect's lowest form. Each migration barrier counts from the lowest state in its own cell, so where the interface binds the mover it can have a higher one than the crystal and still carry more.", "known_errors": "In random cases without a gap, a second search, twice as hard and on another potential, changed the easiest direction's value by 0.03 eV on average (2% of the mean value), and by over 0.1 eV in 4 of 32, and the other direction's by 0.02 eV on average (1% of the mean value), and by over 0.1 eV in 3 of 32. In tests, mostly of metals' grain boundaries, a new search in a cell of about twice the area changed the easiest direction's value by 0.15 eV on average (8% of the mean value), and by over 0.1 eV in 7 of 12, and the other direction's by 0.13 eV on average (6% of the mean value), and by over 0.1 eV in 3 of 11. One ordered boundary or interface at 0 K isn't a real one, which is more disordered and has many routes.", "lab_check": "This sort missed its lab check, of activation energies along wires' interfaces. Differences between liners or caps were off by 0.39 eV, or 128% of their measured size. Real liners and caps are often amorphous, and ours are crystals.", "clean_interface": {"method": "r²SCAN", "surface_cells_of_wire_and_partner": [3, 15], "angle_between_their_shortest_lattice_vectors_deg": 15.0, "wire_strain_percent": 0, "partner_principal_strains_percent": [0.1, -3.7], "wire_thickness_A": 13.8, "partner_thickness_A": 9.8, "wire_atoms_in_a_full_layer": 18, "wire_atoms_added_at_the_interface": 15, "wires_outer_layers": [{"atoms": 14, "spacing_from_the_partners_first_layer_A": 1.09}], "pairs_across_the_interface": {"Al-N": {"shortest_A": 1.87, "within_2.3_A": {"pairs_per_nm2": 38.9, "mean_A": 1.99}}, "Al-Ta": {"shortest_A": 2.94, "within_3.49_A": {"pairs_per_nm2": 38.9, "mean_A": 3.05}}, "Cu-N": {"shortest_A": 3.08}}, "work_of_parting_one_layer_within_the_wire_J_m2": 2.54, "found_by": "learned potentials' searches over translations and the number of the wire's formula units, with the lowest forms relaxed in r²SCAN. The orientation and termination were chosen, and the interface was kept sharp.", "antisites": "The clean interface already has Cu on or near sites of the crystal's Al (2.6 to 3.2 Å from the plane) and Al on a site of the crystal's Cu (3.6 Å from the plane). Sites here are named by their atoms in the clean cell. So a guest or vacancy in such an atom's place is really on the other sublattice, and its binding includes that antisite's removal, while the other element in its place restores the crystal's order."}, "in_the_perfect_crystal": [{"defect": "N as an interstitial", "searched": {"PET-MAD": {"starts": 27, "forms": 2, "paths": 62}, "r²SCAN": {"forms": 1, "paths": 1, "further_tops_looked_at": 2}}, "forms": [{"form": "A", "N": {"neighbours_A": {"Al": [1.89, 1.89, 1.89, 1.89]}, "next_atom_beyond_those_A": 3.09, "Voronoi_volume_A3": 10.2}, "over_the_lowest_form_eV": {"r²SCAN": 0.0}}], "main_hops": [{"hop": 1, "between_forms": ["A", "A"], "atoms_that_move_A": [["N", 2.4]], "N_at_the_top": {"neighbours_A": {"Al": [1.88, 1.88, 1.92]}, "next_atom_beyond_those_A": 2.34, "Voronoi_volume_A3": 9.9, "Bader_charge_e": -2.47}, "top_over_its_two_ends_eV": {"r²SCAN": [1.77, 1.77]}, "top_over_the_lowest_form_eV": {"r²SCAN": 1.77}}], "lowest_route_in_any_direction": {"hops_in_a_repeat": 2, "repeat_A": 4.8, "highest_hop": 1, "migration_barrier_eV": {"r²SCAN": 1.77, "PBEsol": 1.55, "RPBE": 1.49}}}], "at_the_interface": [{"defect": "N as an interstitial", "searched": {"PET-MAD": {"starts": 224, "forms": 104, "paths": 447}, "r²SCAN": {"forms": 14, "paths": 10, "further_tops_looked_at": 20}}, "forms": [{"form": "A", "N": {"height_A": -3.55, "neighbours_A": {"Al": [1.83, 1.88, 1.89, 1.92]}, "next_atom_beyond_those_A": 3.31, "Voronoi_volume_A3": 10.5}, "over_the_lowest_form_eV": {"r²SCAN": 0.0}}, {"form": "B", "N": {"height_A": -1.85, "neighbours_A": {"Al": [1.88, 1.88, 1.92, 1.93]}, "next_atom_beyond_those_A": 2.62, "Voronoi_volume_A3": 10.5}, "atoms_between_sites": ["Al", "Al", "Cu", "N"], "host_atoms_well_off_their_sites": 2, "over_the_lowest_form_eV": {"r²SCAN": 0.02}}, {"form": "C", "N": {"height_A": -1.53, "neighbours_A": {"Al": [1.79, 1.85, 1.87, 1.93]}, "next_atom_beyond_those_A": 2.66, "Voronoi_volume_A3": 9.8}, "over_the_lowest_form_eV": {"r²SCAN": 0.14}}, {"form": "D", "N": {"height_A": -1.83, "neighbours_A": {"Al": [1.85, 1.87, 1.97, 2.02]}, "next_atom_beyond_those_A": 2.56, "Voronoi_volume_A3": 10.3}, "over_the_lowest_form_eV": {"r²SCAN": 0.28}}, {"form": "E", "N": {"height_A": -1.59, "neighbours_A": {"Al": [1.86, 1.88, 1.91], "Cu": [1.93]}, "next_atom_beyond_those_A": 2.7, "Voronoi_volume_A3": 10.1}, "atoms_between_sites": ["Cu", "N"], "host_atoms_well_off_their_sites": 1, "over_the_lowest_form_eV": {"r²SCAN": 0.87}}, {"form": "F", "N": {"height_A": -1.6, "neighbours_A": {"Al": [1.89, 1.91, 1.97, 2.08], "Cu": [2.0]}, "next_atom_beyond_those_A": 2.64, "Voronoi_volume_A3": 9.4}, "atoms_between_sites": ["Al", "Cu", "N"], "host_atoms_well_off_their_sites": 2, "over_the_lowest_form_eV": {"r²SCAN": 1.0}}, {"form": "G", "N": {"height_A": -2.14, "neighbours_A": {"Al": [1.79, 1.86, 1.92], "Cu": [1.99]}, "next_atom_beyond_those_A": 2.62, "Voronoi_volume_A3": 9.9}, "over_the_lowest_form_eV": {"r²SCAN": 1.24}}], "main_hops": [{"hop": 1, "between_forms": ["E", "G"], "atoms_that_move_A": [["N", 1.45]], "N_at_the_top": {"height_A": -2.0, "neighbours_A": {"Al": [1.81, 1.95, 2.11], "Cu": [2.01]}, "next_atom_beyond_those_A": 2.37, "Voronoi_volume_A3": 9.6}, "top_over_its_two_ends_eV": {"r²SCAN": [0.49, 0.12]}, "top_over_the_lowest_form_eV": {"r²SCAN": 1.36}}, {"hop": 2, "between_forms": ["G", "C"], "atoms_that_move_A": [["N", 2.0]], "N_at_the_top": {"height_A": -2.02, "neighbours_A": {"Al": [1.75, 1.82, 1.87], "Cu": [2.24]}, "next_atom_beyond_those_A": 2.82, "Voronoi_volume_A3": 10.2}, "top_over_its_two_ends_eV": {"r²SCAN": [0.2, 1.3]}, "top_over_the_lowest_form_eV": {"r²SCAN": 1.44}}, {"hop": 3, "between_forms": ["B", "C"], "atoms_that_move_A": [["N", 2.62], ["Al", 1.06], ["Cu", 0.91]], "N_at_the_top": {"height_A": -1.96, "neighbours_A": {"Al": [1.88, 1.9, 2.05, 2.16, 2.16]}, "next_atom_beyond_those_A": 2.58, "Voronoi_volume_A3": 9.4}, "top_over_its_two_ends_eV": {"r²SCAN": [1.51, 1.39]}, "top_over_the_lowest_form_eV": {"r²SCAN": 1.53}}, {"hop": 4, "between_forms": ["F", "D"], "atoms_that_move_A": [["N", 2.5]], "N_at_the_top": {"height_A": -1.73, "neighbours_A": {"Al": [1.87, 1.91, 1.97], "Cu": [2.07]}, "next_atom_beyond_those_A": 2.35, "Voronoi_volume_A3": 9.7}, "top_over_its_two_ends_eV": {"r²SCAN": [0.8, 1.52]}, "top_over_the_lowest_form_eV": {"r²SCAN": 1.8}}], "lowest_route_along_[010]": {"hops_in_a_repeat": 7, "repeat_A": {"[010]": 6.0, "[-100]": 6.0}, "highest_hop": 4, "migration_barrier_eV": {"r²SCAN": 1.8, "PBEsol": 1.71, "RPBE": 1.65}}, "lowest_route_along_[-100]": {"hops_in_a_repeat": 7, "repeat_A": {"[010]": 6.0, "[-100]": 6.0}, "highest_hop": 4, "migration_barrier_eV": {"r²SCAN": 1.8, "PBEsol": 1.71, "RPBE": 1.65}}}], "result": {"in the perfect crystal": {"migration_barrier_eV": {"r²SCAN": 1.77, "PBEsol": 1.55, "RPBE": 1.49}}, "along [010]": {"migration_barrier_eV": {"r²SCAN": 1.8, "PBEsol": 1.71, "RPBE": 1.65}}, "along [-100]": {"migration_barrier_eV": {"r²SCAN": 1.8, "PBEsol": 1.71, "RPBE": 1.65}}, "segregation_energy_eV_negative_if_bound": {"r²SCAN": -0.23, "PBEsol": -0.31, "RPBE": -0.32}, "easiest_top_over_the_lowest_state_in_the_perfect_crystal_eV": {"r²SCAN": 1.57, "PBEsol": 1.4, "RPBE": 1.34}, "easiest_direction_less_the_perfect_crystal_eV": {"r²SCAN": 0.03, "PBEsol": 0.16, "RPBE": 0.16}, "agreement": "In PBEsol and RPBE the migration barrier is higher along the interface. In r²SCAN the difference is within 0.05 eV of zero. They span 0.13 eV, or 81% of the largest.", "with_the_segregation_energy_counted": {"about": "That difference plus the segregation energy is the change in the activation energy of the flux that this defect carries, while it's dilute and in equilibrium with the perfect crystal. A strongly bound one soon fills its sites, and then gains less. Another defect may carry more.", "easiest_direction_less_the_perfect_crystal_eV": {"r²SCAN": -0.2, "PBEsol": -0.15, "RPBE": -0.16}, "agreement": "The methods agree on the sign. In r²SCAN, PBEsol and RPBE that flux has a lower activation energy along the interface. They span 0.05 eV, or 25% of the largest."}, "log10_rates": {"about": "The common logarithm of (kT/h) exp(−E/kT), per second, with that migration barrier as E. The prefactor is assumed, and entropies and correlation are left out, so it may be off by a few powers of ten. It's for a defect that is already there.", "at_100_C": {"easiest direction": {"r²SCAN": -11.4, "PBEsol": -10.2, "RPBE": -9.4, "spread": 2.0}, "perfect crystal": {"r²SCAN": -11.0, "PBEsol": -8.0, "RPBE": -7.2, "spread": 3.8}}, "at_400_C": {"easiest direction": {"r²SCAN": -0.3, "PBEsol": 0.3, "RPBE": 0.8, "spread": 1.1}, "perfect crystal": {"r²SCAN": -0.1, "PBEsol": 1.5, "RPBE": 2.0, "spread": 2.1}}}}, "structures": {"of": "N as an interstitial, at the interface, relaxed in r²SCAN", "cell_A": [[6.0007, 6.0007, 0.0], [-12.0015, 6.0007, 0.0], [1.5852, -1.3009, 23.6396]], "interface_at_z_A": 11.82, "symbols": "Cu Cu Cu Cu Cu Cu Al Al Al Al Al Al Al Al Al Al Al Al Ta Ta Ta Ta Ta Ta Ta Ta Ta Ta Ta Ta Ta Ta Ta N N N N N N N N N N N N N N N Cu Cu Cu Cu Cu Cu Al Al Al Al Al Al Al Al Al Al Al Al Cu Cu Cu Cu Cu Cu Al Al Al Al Al Al Al Al Al Al Al Al Cu Cu Cu Cu Cu Cu Al Al Al Al Al Al Al Al Al Al Al Al Cu Cu Cu Cu Cu Cu Al Al Al Al Al Al Al Al Al Al Al Al N N N N N N N N N N N N N N N Ta Ta Ta Ta Ta Ta Ta Ta Ta Ta Ta Ta Ta Ta Ta N N N N N N N N N N N N N N N Ta Ta Ta Ta Ta Ta Ta Ta Ta Ta Ta Ta Ta Ta Ta N N N N N N N N N N N N N N N Al Al Al Al Cu Cu Al Al Cu Al Al Cu Al Al Cu N", "lowest_form_A": [[-4.39, 6.07, 22.14], [-5.01, 10.53, 0.31], [-2.65, 1.96, 0.21], [1.98, 3.51, 0.37], [-4.35, 3.86, 0.34], [-2.26, 4.6, 22.76], [-5.24, 8.85, 21.99], [-6.49, 4.3, 21.97], [0.87, 7.96, 22.42], [-8.79, 6.51, 22.09], [2.43, 3.26, 22.12], [0.14, -0.3, 22.0], [-7.89, 7.92, 0.05], [3.18, 6.41, 22.01], [-6.1, 5.56, 0.12], [0.24, 5.35, 22.81], [-0.71, 2.57, 22.01], [-2.41, 8.03, 22.04], [0.44, 1.29, 19.58], [-4.74, 10.48, 19.59], [-2.38, 2.1, 19.61], [4.44, 5.27, 19.61], [-6.81, 8.51, 19.63], [-5.17, 2.9, 19.63], [1.62, 6.07, 19.62], [2.41, 3.3, 19.55], [-8.79, 6.5, 19.52], [-8.01, 3.7, 19.61], [-1.15, 6.88, 19.66], [-0.36, 4.11, 19.62], [-3.97, 7.67, 19.57], [-3.17, 4.88, 19.68], [-6.0, 5.74, 19.59], [-1.16, 0.89, 21.03], [5.71, 4.12, 21.02], [-3.94, 1.64, 20.99], [2.83, 4.85, 21.01], [3.54, 2.09, 20.93], [-0.75, 8.52, 21.18], [0.04, 5.7, 20.96], [0.85, 2.9, 20.97], [1.65, 0.09, 20.95], [-3.58, 9.21, 20.99], [-2.76, 6.54, 20.97], [-1.92, 3.66, 20.97], [-5.59, 7.36, 20.91], [-4.88, 4.52, 20.93], [-7.64, 5.35, 20.95], [-8.51, 5.16, 0.7], [-5.38, 7.98, 0.73], [4.34, 4.39, 0.67], [-0.26, 2.61, 0.25], [-1.98, 4.7, 0.66], [0.57, 7.7, 0.6], [-7.16, 6.74, 2.29], [-3.28, 8.94, 1.67], [-3.93, 6.03, 1.71], [-5.99, 9.86, 2.4], [-1.05, 0.69, 1.72], [-8.88, 8.75, 2.39], [-10.34, 6.83, 1.0], [0.16, 4.33, 2.1], [-1.32, 6.97, 2.04], [-3.09, 2.73, 2.32], [2.31, 5.93, 1.34], [-6.0, 3.78, 2.19], [-5.09, 7.71, 3.18], [-8.12, 4.64, 3.12], [0.81, 1.96, 2.97], [3.91, 4.88, 3.15], [0.83, 7.61, 3.12], [-2.14, 4.86, 3.1], [-4.15, 9.8, 4.38], [-6.11, 5.7, 4.5], [-1.21, 8.69, 4.45], [-9.24, 6.71, 4.2], [1.79, 3.88, 4.5], [5.96, 5.79, 4.32], [-7.27, 8.64, 4.53], [2.87, 6.78, 4.39], [-4.28, 3.85, 4.39], [-0.11, 5.72, 4.53], [-1.17, 2.78, 4.33], [-3.1, 6.84, 4.38], [-8.2, 4.8, 5.53], [-5.15, 7.8, 5.56], [3.88, 4.76, 5.6], [0.86, 1.78, 5.5], [-2.17, 4.81, 5.49], [0.81, 7.74, 5.63], [-7.2, 6.86, 6.78], [-3.15, 8.8, 6.75], [-4.21, 5.71, 6.68], [-6.2, 9.79, 6.77], [-1.22, 0.88, 6.44], [2.79, 2.76, 6.85], [-10.19, 5.84, 6.68], [-0.12, 3.74, 6.76], [-1.25, 6.76, 6.81], [-3.19, 2.87, 6.54], [1.9, 5.6, 6.83], [-6.2, 3.81, 6.75], [-5.09, 7.8, 8.0], [-8.24, 4.8, 7.97], [1.75, 5.81, 9.33], [-0.88, 6.54, 9.32], [-6.72, 3.18, 9.2], [-4.35, 3.99, 8.65], [-4.9, 10.57, 8.95], [-6.13, 5.73, 9.08], [-5.16, 8.91, 11.17], [5.98, 5.74, 11.22], [0.46, 1.49, 8.96], [4.18, 5.23, 8.94], [-8.86, 6.9, 9.02], [4.01, 3.71, 11.24], [0.96, 7.71, 8.18], [-0.84, 2.54, 11.31], [3.18, 6.57, 11.28], [-3.34, 6.44, 9.1], [-1.18, 0.9, 12.36], [-6.37, 10.1, 12.3], [2.01, 7.63, 12.41], [2.84, 4.88, 12.36], [-8.37, 8.09, 12.33], [-0.74, 8.47, 12.35], [0.04, 5.68, 12.4], [0.83, 2.88, 12.37], [-10.38, 6.09, 12.31], [-3.57, 9.29, 12.33], [-2.75, 6.48, 12.36], [-1.91, 3.72, 12.42], [-5.56, 7.32, 12.28], [-4.83, 4.54, 12.42], [-7.6, 5.28, 12.3], [0.42, 1.29, 13.81], [-4.77, 10.49, 13.78], [-2.39, 2.11, 13.79], [4.43, 5.3, 13.81], [-6.77, 8.5, 13.79], [-5.15, 2.89, 13.78], [1.63, 6.08, 13.84], [2.44, 3.29, 13.82], [-8.78, 6.49, 13.79], [-1.98, 9.69, 13.79], [-1.16, 6.89, 13.83], [-0.36, 4.09, 13.84], [-3.97, 7.7, 13.8], [-3.17, 4.88, 13.79], [-5.99, 5.7, 13.81], [-1.18, 0.9, 15.25], [5.63, 4.1, 15.23], [-3.98, 1.7, 15.25], [2.84, 4.89, 15.25], [3.63, 2.09, 15.23], [-0.77, 8.5, 15.25], [0.02, 5.7, 15.28], [0.83, 2.89, 15.25], [1.62, 0.09, 15.23], [-3.57, 9.29, 15.23], [-2.78, 6.49, 15.25], [-1.98, 3.7, 15.25], [-5.57, 7.3, 15.23], [-4.78, 4.5, 15.24], [-7.58, 5.29, 15.23], [0.42, 1.29, 16.69], [-4.77, 10.49, 16.69], [-2.38, 2.09, 16.71], [4.43, 5.29, 16.7], [-6.77, 8.49, 16.69], [-5.17, 2.89, 16.71], [1.63, 6.1, 16.72], [2.43, 3.29, 16.69], [-8.77, 6.49, 16.67], [-7.97, 3.69, 16.7], [-1.17, 6.89, 16.73], [-0.38, 4.09, 16.72], [-3.97, 7.69, 16.69], [-3.17, 4.89, 16.72], [-5.97, 5.69, 16.7], [-1.18, 0.89, 18.13], [5.63, 4.09, 18.13], [-3.98, 1.7, 18.15], [2.84, 4.9, 18.13], [3.62, 2.1, 18.1], [-0.77, 8.5, 18.15], [0.02, 5.7, 18.15], [0.82, 2.89, 18.11], [1.62, 0.09, 18.1], [-3.57, 9.29, 18.12], [-2.77, 6.48, 18.15], [-1.98, 3.7, 18.16], [-5.59, 7.31, 18.11], [-4.78, 4.5, 18.15], [-7.58, 5.29, 18.11], [-2.23, 7.97, 11.22], [-7.18, 6.92, 11.22], [-9.18, 4.88, 11.18], [-6.3, 4.1, 11.34], [2.37, 3.3, 9.27], [-2.1, 4.64, 7.97], [-1.52, 5.21, 11.28], [0.52, 7.24, 11.25], [-7.01, 8.78, 9.14], [-4.39, 6.02, 11.36], [1.24, 4.47, 11.29], [-0.19, 3.97, 9.31], [-2.31, 2.21, 9.06], [1.99, 1.71, 11.28], [-3.2, 8.92, 9.28], [-1.18, 0.87, 8.27]], "top_of_the_easiest_route_A": [[-4.39, 6.07, 22.14], [-5.01, 10.53, 0.31], [-2.65, 1.96, 0.21], [1.98, 3.51, 0.37], [-4.35, 3.86, 0.34], [-2.26, 4.6, 22.76], [-5.24, 8.85, 21.99], [-6.49, 4.3, 21.97], [0.87, 7.96, 22.42], [-8.79, 6.51, 22.09], [2.43, 3.26, 22.12], [0.14, -0.3, 22.0], [-7.89, 7.92, 0.05], [3.18, 6.41, 22.01], [-6.1, 5.56, 0.12], [0.24, 5.35, 22.81], [-0.71, 2.57, 22.01], [-2.41, 8.03, 22.04], [0.44, 1.29, 19.58], [-4.74, 10.48, 19.59], [-2.38, 2.1, 19.61], [4.44, 5.27, 19.61], [-6.81, 8.51, 19.63], [-5.17, 2.9, 19.63], [1.62, 6.07, 19.62], [2.41, 3.3, 19.55], [-8.79, 6.5, 19.52], [-8.01, 3.7, 19.61], [-1.15, 6.88, 19.66], [-0.36, 4.11, 19.62], [-3.97, 7.67, 19.57], [-3.17, 4.88, 19.68], [-6.0, 5.74, 19.59], [-1.16, 0.89, 21.03], [5.71, 4.12, 21.02], [-3.94, 1.64, 20.99], [2.83, 4.85, 21.01], [3.54, 2.09, 20.93], [-0.75, 8.52, 21.18], [0.04, 5.7, 20.96], [0.85, 2.9, 20.97], [1.65, 0.09, 20.95], [-3.58, 9.21, 20.99], [-2.76, 6.54, 20.97], [-1.92, 3.66, 20.97], [-5.59, 7.36, 20.91], [-4.88, 4.52, 20.93], [-7.64, 5.35, 20.95], [-8.52, 5.19, 0.69], [-5.39, 8.0, 0.72], [4.33, 4.4, 0.68], [-0.27, 2.6, 0.23], [-1.97, 4.69, 0.66], [0.57, 7.7, 0.6], [-7.18, 6.75, 2.29], [-3.27, 8.95, 1.62], [-3.91, 6.05, 1.69], [-5.98, 9.9, 2.4], [-1.08, 0.71, 1.77], [-8.91, 8.75, 2.39], [-10.38, 6.83, 1.0], [0.14, 4.29, 2.11], [-1.31, 6.96, 2.03], [-3.1, 2.75, 2.31], [2.29, 5.93, 1.38], [-5.98, 3.8, 2.21], [-5.08, 7.71, 3.13], [-8.12, 4.63, 3.1], [0.79, 1.93, 3.03], [3.89, 4.88, 3.19], [0.83, 7.61, 3.13], [-2.14, 4.86, 3.11], [-4.16, 9.8, 4.36], [-6.1, 5.68, 4.46], [-1.2, 8.69, 4.46], [-9.24, 6.74, 4.27], [1.77, 3.88, 4.51], [5.91, 5.79, 4.39], [-7.29, 8.67, 4.49], [2.88, 6.81, 4.37], [-4.26, 3.83, 4.42], [-0.14, 5.73, 4.52], [-1.18, 2.77, 4.34], [-3.1, 6.82, 4.37], [-8.22, 4.8, 5.49], [-5.14, 7.78, 5.5], [3.83, 4.84, 5.67], [0.82, 1.78, 5.57], [-2.19, 4.79, 5.52], [0.82, 7.76, 5.64], [-7.23, 6.86, 6.7], [-3.13, 8.78, 6.75], [-4.23, 5.72, 6.67], [-6.09, 9.83, 6.56], [-1.22, 0.95, 6.67], [2.74, 2.74, 6.82], [-10.22, 5.84, 6.75], [-0.19, 3.7, 6.81], [-1.26, 6.77, 6.81], [-3.15, 2.83, 6.6], [1.7, 5.67, 6.74], [-6.2, 3.84, 6.74], [-5.12, 7.84, 7.92], [-8.23, 4.8, 7.9], [1.85, 5.86, 9.32], [-0.91, 6.56, 9.31], [-6.82, 3.24, 9.19], [-4.43, 4.08, 8.7], [-5.21, 10.48, 8.94], [-6.2, 5.84, 9.05], [-5.15, 8.96, 11.25], [6.03, 5.67, 11.28], [0.41, 1.34, 8.94], [3.85, 4.98, 8.24], [-8.91, 6.76, 9.07], [3.95, 3.67, 11.19], [0.92, 7.78, 8.23], [-0.83, 2.53, 11.29], [3.12, 6.6, 11.28], [-3.39, 6.56, 9.07], [-1.18, 0.87, 12.28], [-6.34, 10.13, 12.48], [1.99, 7.64, 12.4], [2.86, 4.87, 12.32], [-8.33, 8.08, 12.29], [-0.74, 8.45, 12.34], [0.05, 5.66, 12.38], [0.84, 2.86, 12.36], [-10.37, 6.08, 12.34], [-3.56, 9.29, 12.38], [-2.74, 6.47, 12.35], [-1.91, 3.7, 12.4], [-5.57, 7.34, 12.25], [-4.82, 4.54, 12.41], [-7.59, 5.25, 12.32], [0.43, 1.29, 13.81], [-4.76, 10.49, 13.83], [-2.39, 2.1, 13.78], [4.43, 5.29, 13.81], [-6.76, 8.5, 13.8], [-5.15, 2.88, 13.78], [1.63, 6.07, 13.82], [2.44, 3.28, 13.81], [-8.77, 6.48, 13.79], [-1.97, 9.68, 13.8], [-1.16, 6.87, 13.82], [-0.36, 4.08, 13.83], [-3.96, 7.69, 13.8], [-3.17, 4.87, 13.78], [-5.98, 5.7, 13.81], [-1.18, 0.9, 15.24], [5.63, 4.09, 15.25], [-3.98, 1.69, 15.24], [2.84, 4.89, 15.25], [3.64, 2.09, 15.23], [-0.76, 8.49, 15.25], [0.03, 5.69, 15.26], [0.83, 2.88, 15.24], [1.63, 0.09, 15.24], [-3.56, 9.28, 15.24], [-2.77, 6.48, 15.24], [-1.98, 3.69, 15.24], [-5.57, 7.3, 15.24], [-4.77, 4.49, 15.24], [-7.57, 5.28, 15.24], [0.42, 1.29, 16.69], [-4.77, 10.49, 16.7], [-2.37, 2.09, 16.7], [4.43, 5.29, 16.7], [-6.77, 8.49, 16.7], [-5.17, 2.89, 16.71], [1.63, 6.09, 16.71], [2.43, 3.29, 16.69], [-8.77, 6.49, 16.68], [-7.96, 3.68, 16.7], [-1.17, 6.89, 16.72], [-0.37, 4.09, 16.71], [-3.96, 7.68, 16.7], [-3.17, 4.89, 16.72], [-5.97, 5.69, 16.7], [-1.18, 0.89, 18.12], [5.63, 4.09, 18.13], [-3.98, 1.7, 18.14], [2.84, 4.9, 18.13], [3.62, 2.1, 18.1], [-0.77, 8.5, 18.15], [0.03, 5.7, 18.15], [0.82, 2.89, 18.11], [1.62, 0.1, 18.1], [-3.57, 9.29, 18.12], [-2.76, 6.48, 18.15], [-1.98, 3.7, 18.15], [-5.59, 7.3, 18.11], [-4.78, 4.5, 18.15], [-7.58, 5.29, 18.11], [-2.23, 7.97, 11.19], [-7.2, 6.81, 11.28], [-9.17, 4.84, 11.16], [-6.29, 4.06, 11.33], [2.25, 3.2, 9.28], [-2.15, 4.71, 8.02], [-1.52, 5.19, 11.25], [0.49, 7.22, 11.25], [-7.35, 8.63, 8.53], [-4.38, 6.02, 11.35], [1.24, 4.46, 11.25], [-0.25, 3.88, 9.31], [-2.32, 2.18, 8.98], [2.02, 1.69, 11.28], [-3.32, 9.04, 9.31], [-6.55, 9.74, 10.09]]}, "run_times": ["search for forms and paths on the learned potential PET-MAD (211 atoms): 8,778 s on 16 vCPUs (AMD EPYC).", "r²SCAN relaxations of forms, paths and saddles in the DFT code, 16 runs (211 atoms): 17 to 129 s each on one H100.", "force constants on the learned potential PET-MAD, from which DFT's optimiser starts, 11 runs (211 atoms): 59 to 231 s each on 8 vCPUs (AMD EPYC, Intel Xeon).", "search for forms and paths on the learned potential PET-MAD, 16 runs (97 to 211 atoms): 3 to 1,743 s each on 8 vCPUs (AMD EPYC, Intel Xeon).", "r²SCAN single point, with a search for lower electronic states, in the DFT code, 15 runs (210 to 211 atoms): 56 to 65 s each on one H100.", "PBEsol stresses of the perfect crystal, for its lattice, in the DFT code (6 atoms): 51 s on 16 vCPUs (AMD EPYC).", "PBEsol single point, with a search for lower electronic states, in the DFT code, 6 runs (211 atoms): 30 to 37 s each on one H100.", "RPBE stresses of the perfect crystal, for its lattice, in the DFT code (6 atoms): 49 s on 16 vCPUs (AMD EPYC).", "RPBE single point, with a search for lower electronic states, in the DFT code, 6 runs (211 atoms): 32 to 49 s each on one H100.", "PBEsol single point, with a search for lower electronic states, in the DFT code (210 atoms): 1,022 s on 16 vCPUs (Intel Xeon).", "RPBE single point, with a search for lower electronic states, in the DFT code (210 atoms): 638 s on 16 vCPUs (AMD EPYC).", "r²SCAN relaxations of forms, paths and saddles in the DFT code, 3 runs (97 atoms): 424 to 1,161 s each on 8 vCPUs (AMD EPYC, Intel Xeon).", "r²SCAN single point, with a search for lower electronic states, in the DFT code, 3 runs (96 to 97 atoms): 465 to 749 s each on 8 vCPUs (AMD EPYC, AMD EPYC 9755, Intel Xeon).", "PBEsol single point, with a search for lower electronic states, in the DFT code, 3 runs (96 to 97 atoms): 169 to 261 s each on 8 vCPUs (AMD EPYC).", "RPBE single point, with a search for lower electronic states, in the DFT code, 3 runs (96 to 97 atoms): 230 to 461 s each on 8 vCPUs (AMD EPYC, Intel Xeon)."]}